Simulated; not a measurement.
{"property": "how strain changes a point defect's energies", "host": "SiGe ordered as zinc blende", "formula": "SiGe", "defect": "Sb on a site of Si paired with an interstitial F", "symbol": "Sb_Si–F_i", "method": "Plane-wave PAW DFT, in a supercell of 256 sites with one k-point away from Γ, Gaussian smearing of 0.01 eV and no symmetry, at 0 K and without vibrations, dispersion or spin–orbit coupling. Each charge starts from its own lowest site, structure and spin, which a search of many sites, rebonded shapes and random moves had found in r²SCAN and HSE06, without strain and with an older build. Other low shapes or spins were tried again here, and any that came lower was taken. HSE06 relaxed the atoms to 0.005 eV/Å without strain, and to 0.01 at each strain of the series. DD-r²SCAN and r²SCAN each moved the atoms again, without strain. Each method has its own lattice and elastic constants, and its cutoff's middle is 510 eV in HSE06, 570 eV in DD-r²SCAN and 570 eV in r²SCAN. DD-r²SCAN is a dielectric-dependent global hybrid on r²SCAN, whose 7.7% of exact exchange is the inverse of r²SCAN's optical permittivity. G₀W₀ gives only the slope of the host's gap, on r²SCAN's orbitals and lattice and among 6×6×6 k-points. Each relaxed cell was searched for lower electronic states. A strained one starts from the unstrained structure and magnetic order, so another form may come lower under strain. Dipoles come from the stress less the perfect supercell's, averaged over the defect's own symmetry.", "known_error": "Against measurements, and as a share of their mean size, HSE06 missed the volumes of 12 dopants in Si, Ge, GaAs and diamond by 20% on average, the pressure shifts of 16 levels in Si, Ge, GaAs and InP by 19%, and the traceless dipoles of 6 defects in Si and diamond by 26%, with every clear sign right. Most of those levels' shifts are largely the band's own. No other host was checked, and so no oxide or nitride.", "definitions": "Strain and stress are positive in tension. The conventional cell's a lies along x and its b in the plane of x and y, and tensors are listed as xx, yy, zz, yz, xz and xy. The elastic dipole is minus the formation energy's slope in the strain, with the atoms' chemical potentials fixed. The relaxation volume is that energy's slope in the pressure, where 1 Å³ is 6.24 meV/GPa. It's the crystal's change of volume at a fixed number of sites. An atom's listed neighbours are only its nearest, and may leave out bonds that are over about a tenth longer. Under biaxial strain the crystal is a film on the named plane with a free face, and under uniaxial stress a bar along the named direction with free sides, both by linear elasticity. Slopes are for the printed orientation under each equivalent plane or direction. The series takes at each sign the one that lowers the energy most, as if the defect could turn.", "notes": [], "host_crystal": {"space_group": "F-43m", "a_b_c_Å": {"HSE06": [5.551, 5.551, 5.551], "DD-r²SCAN": [5.538, 5.538, 5.538], "r²SCAN": [5.547, 5.547, 5.547]}, "volume_per_atom_Å3": {"HSE06": 21.38, "DD-r²SCAN": 21.24, "r²SCAN": 21.33}, "bulk_modulus_GPa": {"HSE06": 85, "DD-r²SCAN": 87, "r²SCAN": 84}, "elastic_constants_in_HSE06_GPa": {"C11": 150, "C12": 53, "C44": 76}, "band_gap_eV": {"HSE06": 1.1, "DD-r²SCAN": 1.08, "r²SCAN": 0.77}, "gap_under_pressure_meV_per_GPa": {"HSE06": -17.4, "DD-r²SCAN": -16.5, "r²SCAN": -17.6, "G₀W₀": -11.4}}, "states": [{"charge": 0, "net_spin_μB": 0, "structure_in_HSE06": {"point_group_within_0.04_Å": "m", "in_words": "One Sb has 1 F at 2.58 Å and 4 Ge at 2.59 to 2.64 Å, and lies on a site of Si, which in the perfect crystal has 4 neighbours at a mean 2.40 Å. One F lies between the sites, with 1 Si at 1.84 Å.", "nearest_atoms_Å": ["Sb 0.64 -0.79 -0.79", "F -0.64 0.79 0.79", "Si 0.39 1.88 1.88", "Ge 2.10 -2.30 -2.30", "Ge -0.92 0.74 -2.26", "Ge -0.92 -2.26 0.74", "Ge 2.16 0.73 0.73"]}, "Bader_charges_and_volumes_in_HSE06": "Sb +0.07 e and 28.2 Å³; F -0.94 e and 11.0 Å³; the perfect host's Ge -0.29 e and 23.2 Å³; the perfect host's Si +0.29 e and 19.5 Å³", "elastic_dipole_eV": {"HSE06": [9.7, 9.8, 9.8, -0.5, -1.3, -1.3], "DD-r²SCAN": [10.1, 10.2, 10.2, -0.6, -1.3, -1.3], "r²SCAN": [10.0, 10.1, 10.1, -0.5, -1.3, -1.3]}, "relaxation_volume_Å3": {"HSE06": 18.4, "DD-r²SCAN": 18.7, "r²SCAN": 19.1}, "slopes_of_the_formation_energy": {"meV_per_%_of_biaxial_strain": {"(0 0 1), (0 1 0)": {"HSE06": -126, "DD-r²SCAN": -131, "r²SCAN": -130}, "(1 0 0)": {"HSE06": -128, "DD-r²SCAN": -133, "r²SCAN": -131}}, "meV_per_%_of_strain_under_uniaxial_stress": {"[1 1 0], [1 0 1]": {"HSE06": -47, "DD-r²SCAN": -50, "r²SCAN": -50}, "[1 -1 0], [1 0 -1]": {"HSE06": -73, "DD-r²SCAN": -77, "r²SCAN": -76}, "[0 1 1]": {"HSE06": -56, "DD-r²SCAN": -58, "r²SCAN": -58}, "[0 1 -1]": {"HSE06": -67, "DD-r²SCAN": -70, "r²SCAN": -69}}}}], "agreement_of_the_methods": "Each of the defect's volumes and slopes has 3 methods. Of the 7 that aren't close to zero, they agree on every sign, and their range is a median 4% of the largest size.", "series_in_HSE06": {"hydrostatic_pressure": {"volume_change_%": [-1.5, 0.0, 1.5], "pressure_GPa": [1.32, 0.0, -1.23], "band_gap_eV": [1.074, 1.096, 1.118], "charge_0": {"change_in_formation_energy_meV": [149, 0, -144], "mean_distance_from_Sb_to_its_1_nearest_F_Å": [2.567, 2.58, 2.593], "mean_distance_from_F_to_its_1_nearest_Si_Å": [1.849, 1.841, 1.833]}}, "biaxial_strain_on_(0 0 1)_unless_another_is_named": {"strain_%": [-2.0, -1.0, 0.0, 1.0, 2.0], "stress_GPa": [-3.53, -1.71, 0.0, 1.6, 3.09], "volume_change_per_unit_strain": 1.29, "band_gap_eV": [0.855, 0.978, 1.096, 0.923, 0.756], "charge_0": {"plane": ["(0 0 1)", "(0 0 1)", null, "(1 0 0)", "(1 0 0)"], "change_in_formation_energy_meV": [256, 127, 0, -126, -250], "mean_distance_from_Sb_to_its_1_nearest_F_Å": [2.568, 2.574, 2.58, 2.601, 2.627], "mean_distance_from_F_to_its_1_nearest_Si_Å": [1.853, 1.847, 1.841, 1.833, 1.826]}}, "uniaxial_stress_along_[1 1 0]_unless_another_is_named": {"strain_%": [-1.0, 0.0, 1.0], "stress_GPa": [-1.62, 0.0, 1.55], "volume_change_per_unit_strain": 0.62, "band_gap_eV": [0.99, 1.096, 1.006], "charge_0": {"direction": ["[1 1 0]", null, "[1 -1 0]"], "change_in_formation_energy_meV": [47, 0, -74], "mean_distance_from_Sb_to_its_1_nearest_F_Å": [2.583, 2.58, 2.588], "mean_distance_from_F_to_its_1_nearest_Si_Å": [1.835, 1.841, 1.835]}}}, "run_times": ["r²SCAN relaxation and search for lower states of the perfect supercell, in the DFT code (256 atoms): 176 s on 32 vCPUs (AMD EPYC).", "r²SCAN relaxation, in the DFT code, 2 runs (257 atoms): 145 to 311 s each on 16 vCPUs (AMD EPYC, AMD EPYC 9R45).", "HSE06 relaxation and search for lower states of the perfect supercell, in the DFT code (256 atoms): 78 s on one H200.", "HSE06 relaxation and search for lower states, in the DFT code, in which at least one calculation stopped for want of memory (257 atoms): 5,559 s on 32 vCPUs (AMD EPYC 9755).", "HSE06 relaxation and search for lower states, in the DFT code (257 atoms): 93 s on one H100.", "HSE06 relaxations and searches for lower states under strain of the perfect supercell, in the DFT code, 3 runs (256 atoms): 139 to 271 s each on one H200.", "HSE06 relaxations and searches for lower states under strain of the perfect supercell, in the DFT code, 2 runs (256 atoms): 153 to 154 s each on one H100.", "HSE06 relaxations and searches for lower states under strain, in the DFT code (257 atoms): 691 s on one H100.", "DD-r²SCAN relaxation and search for lower states of the perfect supercell, in the DFT code (256 atoms): 102 s on one H200.", "DD-r²SCAN relaxation and search for lower states, in the DFT code (257 atoms): 113 s on one H100.", "r²SCAN relaxation and search for lower states, in the DFT code (257 atoms): 326 s on 32 vCPUs (AMD EPYC)."]}